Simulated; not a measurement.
{"property": "segregation of a dopant, solute or vacancy to a planar fault", "host": "Si", "host_structure": "diamond-cubic", "fault": "intrinsic stacking fault on (1 1 1)", "guest": "Sc on a site of Si, at a charge of −1", "series": ["Guests on sites of Si at the intrinsic stacking fault on (1 1 1) in diamond-cubic Si"], "definition": "A segregation energy is that of the cell with the guest at a site, less that with it at the reference, 12.2 Å from the fault's middle. A negative one means that the fault binds the guest. The cell has a uniform background of opposite charge, and no free carriers. The record is for this charge alone, which needn't be the stable one.", "method": "r²SCAN in VASP 6.6.1, with plane waves and PAW, in a fixed periodic cell of 192 sites, in which the faults lie 25 Å apart and the guest 13.3 Å from its images. The learned potential PET-MAD, which knows no charge, relaxed 24 starts, with the guest or its neighbours pushed off each site. r²SCAN relaxed every atom, from each ideal site, shaken and without symmetry. It took the PAW files Si and Sc_sv, and our own optimiser moved the atoms. Any Bader charges are critic2's, on VASP's grid, and any moments are within the PAW spheres. The plane waves had a cutoff of 350 eV, with Gaussian smearing of 0.01 eV, and energies are taken to zero width. The k-mesh was 2×2×1, shifted off Γ. Each final structure was run with and without spin, unless it had closed shells and a gap of over 0.4 eV, and the lower state kept. HSE06 and PBEsol repeated the main sites as single points on r²SCAN's structures, at 350 and 350 eV. The structures were scaled by 0.999 for PBEsol, which brings the pure host to that functional's own volume. HSE06 began from r²SCAN's spin, at the one k-point (¼, ¼, ¼) and with a coarser grid for the orbitals, and its energies add r²SCAN's change from those to its own mesh and grid. There is no spin–orbit coupling, and no vibration or temperature. Neighbours are listed out to 2.87 Å, or to 1.22 times the nearest one's distance if that is more. The clean fault's and the perfect crystal's values are from smaller cells, with their own meshes and cutoffs. VASP's warning BRMIX is harmless where it comes from starting a charged cell with neutral atoms' densities.", "known_errors": "No segregation energy has been checked against a measurement. Wider or longer cells moved ten guests' energies by 0.003 eV (3%) on average, and at most by 0.019. A search with about three times the starts, and harder shakes, changed one of 32 cases drawn at random by over 0.01 eV: an interstitial H, by 0.08. None of those guests had a lone pair. Any checks and tests that are quoted were made in another program, our DFT code, on like cells. On 33 cases in semiconductors, the two programs' segregation energies differed on average by 0.005 eV (2%) in r²SCAN and 0.004 (2%) in HSE06, and at most by 0.04 of 1.5 eV.", "segregation_energy_on_the_site_nearest_the_fault's_middle_eV": {"r2SCAN": -0.16, "HSE06": -0.154, "PBEsol": -0.137}, "agreement": "The methods agree on the sign. They span 0.023, or 15% of their mean size.", "sites": [{"height_ang": -0.4, "segregation_energy_eV": {"r2SCAN": -0.16, "HSE06": -0.154, "PBEsol": -0.137}, "r2SCAN": {"without_the_guest": {"stacking": "hexagonal", "neighbours_ang": "3 Si at 2.358, 1 Si at 2.372"}, "neighbours_ang": "3 Si at 2.604, 1 Si at 2.618", "move_off_the_site_ang": 0.06, "bader_charge_e": 1.5, "gap_on_a_mesh_that_misses_the_band_edges_eV": 0.72}}, {"height_ang": -2.77, "segregation_energy_eV": {"r2SCAN": -0.052, "HSE06": -0.056, "PBEsol": -0.054}, "r2SCAN": {"without_the_guest": {"stacking": "hexagonal", "neighbours_ang": "3 Si at 2.357, 1 Si at 2.372"}, "neighbours_ang": "3 Si at 2.593, 1 Si at 2.595", "move_off_the_site_ang": 0.01, "bader_charge_e": 1.5, "gap_on_a_mesh_that_misses_the_band_edges_eV": 0.78}}, {"height_ang": -3.56, "segregation_energy_eV": {"r2SCAN": -0.102}, "r2SCAN": {"without_the_guest": {"stacking": "cubic", "neighbours_ang": "4 Si at 2.356"}, "neighbours_ang": "3 Si at 2.599, 1 Si at 2.622", "move_off_the_site_ang": 0.1, "bader_charge_e": 1.5, "gap_on_a_mesh_that_misses_the_band_edges_eV": 0.73}}, {"height_ang": -5.91, "segregation_energy_eV": {"r2SCAN": 0.025}, "r2SCAN": {"without_the_guest": {"stacking": "cubic", "neighbours_ang": "4 Si at 2.355"}, "neighbours_ang": "4 Si at 2.591", "move_off_the_site_ang": 0.05, "bader_charge_e": 1.5, "gap_on_a_mesh_that_misses_the_band_edges_eV": 0.81}}, {"height_ang": -9.84, "segregation_energy_eV": {"r2SCAN": -0.004}, "r2SCAN": {"without_the_guest": {"stacking": "cubic", "neighbours_ang": "4 Si at 2.355"}, "neighbours_ang": "4 Si at 2.595", "move_off_the_site_ang": 0.03, "bader_charge_e": 1.5, "gap_on_a_mesh_that_misses_the_band_edges_eV": 0.82}}, {"height_ang": -12.19, "role": "the reference", "stands_at_eV": 0.0, "r2SCAN": {"without_the_guest": {"stacking": "cubic", "neighbours_ang": "4 Si at 2.355"}, "neighbours_ang": "3 Si at 2.593, 1 Si at 2.598", "move_off_the_site_ang": 0.02, "bader_charge_e": 1.5, "gap_on_a_mesh_that_misses_the_band_edges_eV": 0.81}}], "clean_fault_r2SCAN": {"energy_mJ_per_m2": 55.2, "expansion_along_the_normal_ang": 0.042, "volume_for_each_site_ang3": 20.16}, "perfect_crystal_r2SCAN": {"space_group": "Fd-3m (227)", "unstrained_cell_to_which_the_indices_refer": {"a_ang": 5.44, "b_ang": 5.44, "c_ang": 5.44, "alpha": 90.0, "beta": 90.0, "gamma": 90.0}, "bulk_modulus_at_fixed_shape_and_sites_GPa": 98, "unstrained_gap_on_its_own_denser_mesh_eV": 0.78}, "structures_r2SCAN": {"about": "The atoms are those nearest the guest, in Å from it, with z along the fault's normal.", "cell_ang": [[11.54, -6.663, 0.0], [0.0, 13.325, 0.0], [0.0, 0.0, 25.168]], "at_a_height_of_-0.4_ang": ["Sc 0.000 0.000 0.000", "Si 2.138 1.236 0.824", "Si -0.003 -2.470 0.823", "Si -2.140 1.233 0.823", "Si -0.003 -0.001 -2.618", "Si -0.003 0.000 3.862", "Si 1.957 1.131 3.143", "Si -0.003 -2.263 3.143", "Si -1.962 1.131 3.143", "Si 3.900 0.010 -0.051", "Si 1.957 3.375 -0.051", "Si 1.940 -3.385 -0.050", "Si -1.946 -3.384 -0.050", "Si -1.963 3.374 -0.050", "Si -3.905 0.010 -0.050", "Si 1.933 1.117 -3.261", "Si -0.003 -2.237 -3.260", "Si -1.940 1.118 -3.260"], "at_the_reference": ["Sc 0.000 0.000 0.000", "Si -0.003 -2.437 -0.885", "Si -2.112 1.218 -0.884", "Si 2.110 1.221 -0.886", "Si -0.003 0.002 2.598", "Si 1.942 -1.121 3.178", "Si 3.891 0.012 -0.024", "Si -1.947 -1.121 3.178", "Si 1.935 -3.377 -0.024", "Si -0.003 2.247 3.178", "Si 1.953 3.369 -0.024", "Si -1.941 -3.376 -0.024", "Si -1.960 3.367 -0.023", "Si -3.896 0.012 -0.023", "Si 1.956 1.132 -3.198", "Si -0.003 -2.261 -3.198", "Si -1.961 1.131 -3.198"]}, "run_times": ["r²SCAN relaxation of the perfect crystal, in VASP (2 atoms): 40 s on 16 vCPUs (AMD EPYC).", "r²SCAN relaxation of a fault, with single points of it and of the perfect crystal, in VASP (16 atoms): 158 s on 32 vCPUs (AMD EPYC).", "a search of a guest's sites and forms on the learned potential PET-MAD (192 atoms): 147 s on 16 vCPUs (AMD EPYC).", "r²SCAN runs of the wide cell without a guest, in VASP, 2 runs (192 atoms): 415 to 1,831 s each on 32 vCPUs (AMD EPYC).", "r²SCAN relaxation and single point of a guest at one site, in VASP, 6 runs (192 atoms): 1,456 to 2,000 s each on 32 vCPUs (AMD EPYC).", "HSE06 single points on r²SCAN's structures, in VASP, 3 runs (192 atoms): 894 to 1,282 s each on 32 vCPUs (AMD EPYC).", "PBEsol search for the perfect crystal's volume, in VASP (2 atoms): 10 s on 16 vCPUs (Intel Xeon).", "PBEsol single points on r²SCAN's structures, in VASP, 3 runs (192 atoms): 202 to 224 s each on 32 vCPUs (AMD EPYC)."]}